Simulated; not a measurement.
{"material": "a (110) superlattice of perovskite SrTiO₃ and BaTiO₃, with 1 and 3 planes of cations in turn, stress-free", "wanted": "its energy against competing phases", "series": ["a (hkl) superlattice of perovskite SrTiO₃ and BaTiO₃, with 1 and 3 planes of cations in turn, stress-free: the layers' plane changes", "a (110) superlattice of perovskite SrTiO₃ and BaTiO₃, stress-free: the number of planes of each changes", "a (110) superlattice of perovskite SrTiO₃ and another oxide, with 1 and 3 planes of cations in turn, stress-free: that oxide changes"], "method": "Plane-wave PAW DFT in VASP 6.6.1 (a patched build, r10), at 0 K and without spin, in a neutral periodic cell, Sr₂Ba₆Ti₈O₂₄. It has a cutoff of 600 eV, mostly the GW potentials, a correction for Pulay stress, and 8 k-points, moved a quarter of a step off Γ. The learned potential PET-MAD searched for distortions from 34 shaken starts, and PBEsol relaxed its lowest 3 minima and went on from the lowest. Each functional relaxed the atoms and the lattice itself, and went on downhill wherever a vibration at Γ was unstable, alone or with a strain, whose stiffness was taken from the learned potential. So only distortions with this cell's period were tried. PBEsol then relaxed the cell again from the forms into which a field of 1 MV/cm, in any functional, had switched it while storing under a quarter of its work. The forms that the field gave in the LDA were also relaxed in their own functional. None ended in another form of this phase that was clearly lower. Each other phase has its own search and relaxations, in a cell and on a k-mesh of its own. HSE06's energies are for the r²SCAN+rVV10 structures, as PBEsol's on a fine k-mesh plus the hybrid's change from it on a coarse one.", "definitions": "A formula unit is that of the undoped host, SrTiO₃, with its share of any added or missing atoms. Energies have no zero-point or thermal part, and no surfaces. A cell's framework is the bonds of the cations on Ti's sites, up to 1.3 times each one's mean length. The cell counts as its phase while it keeps most of the ideal framework's bonds, gains few others, and keeps roughly its shape, so it may be tilted, distorted, or rebuilt around a dopant. Coordinations are Hoppe's effective ones. Other compounds of these elements, which weren't tried, may lie lower.", "known_errors": ["These energies have no check against measurements for such oxides.", "No superlattice has a check against measurements.", "In four cases, finer k-meshes moved these energies by up to 1.5 meV per formula unit (6% of that difference), and HSE06's by up to 4 meV (1% of that one).", "The learned potential slightly favours polar forms. Of the first 135 cells that were searched again from another seed, two ended lower, by 1 and 4 meV per formula unit. "], "a_formula_unit_could_split_into": {"perovskite SrTiO₃": 0.25, "perovskite BaTiO₃": 0.75}, "its energy over the compounds into which it could split, in meV per formula unit": {"r²SCAN+rVV10": 18.7, "PBEsol": 14.3, "LDA": 15.5, "HSE06": 18.8, "methods_agree_on_the_sign": "yes"}, "each_phase_in_r²SCAN+rVV10": {"perovskite": {"space_group": "Pm", "a_b_c_A": [3.983, 3.983, 3.968], "volume_per_formula_unit_A3": 62.94, "mean_bond_A_and_coordination": {"Ba": [2.82, 11.9], "Sr": [2.773, 11.7], "Ti": [1.955, 5.4]}, "framework's_bonds": {"ideal": 48, "lost": 0, "new": 0}, "largest_shift_from_an_ideal_site_A": 0.17, "HSE06_gap_eV": 3.72}, "perovskite SrTiO₃": {"space_group": "Cc", "a_b_c_A": [3.899, 3.899, 3.894], "volume_per_formula_unit_A3": 59.2, "mean_bond_A_and_coordination": {"Sr": [2.743, 11.7], "Ti": [1.949, 5.9]}, "framework's_bonds": {"ideal": 24, "lost": 0, "new": 0}, "largest_shift_from_an_ideal_site_A": 0.13, "HSE06_gap_eV": 3.49}, "perovskite BaTiO₃": {"space_group": "R3m", "a_b_c_A": [4.005, 4.005, 4.007], "volume_per_formula_unit_A3": 64.27, "mean_bond_A_and_coordination": {"Ba": [2.829, 11.9], "Ti": [1.952, 5.1]}, "framework's_bonds": {"ideal": 24, "lost": 0, "new": 0}, "largest_shift_from_an_ideal_site_A": 0.19, "HSE06_gap_eV": 3.87}}, "run_times": ["a search with the learned potential PET-MAD, 3 runs (20 to 40 atoms): 81 to 302 s each on 16 vCPUs (AMD EPYC).", "PBEsol relaxation in VASP, 5 runs (40 atoms): 351 to 937 s each on 32 vCPUs (AMD EPYC, Intel Xeon).", "PBEsol forces on displaced atoms in VASP, 4 runs (40 atoms): 2,382 to 2,774 s each on 32 vCPUs (AMD EPYC).", "r²SCAN+rVV10 relaxation in VASP (40 atoms): 1,194 s on 32 vCPUs (AMD EPYC).", "PBEsol permittivity and Born charges by perturbation theory in VASP, 2 runs (40 atoms): 2,774 to 3,240 s each on 32 vCPUs (Intel Xeon).", "r²SCAN+rVV10 forces on displaced atoms in VASP, 3 runs (40 atoms): 938 to 1,447 s each on 32 vCPUs (AMD EPYC, Intel Xeon).", "r²SCAN+rVV10 relaxation under constant forces in VASP, 2 runs (40 atoms): 1,354 to 1,634 s each on 32 vCPUs (AMD EPYC, Intel Xeon).", "PBEsol relaxation under constant forces in VASP (40 atoms): 808 s on 32 vCPUs (AMD EPYC).", "LDA relaxation in VASP, 3 runs (40 atoms): 488 to 1,236 s each on 32 vCPUs (AMD EPYC).", "LDA forces on displaced atoms in VASP, 2 runs (40 atoms): 345 to 1,365 s each on 32 vCPUs (AMD EPYC).", "LDA permittivity and Born charges by perturbation theory in VASP (40 atoms): 1,408 s on 32 vCPUs (AMD EPYC).", "LDA relaxation under constant forces in VASP, 2 runs (40 atoms): 383 to 1,284 s each on 32 vCPUs (AMD EPYC).", "r²SCAN+rVV10 levels on a fine mesh in VASP (40 atoms): 578 s on 32 vCPUs (AMD EPYC).", "PBEsol levels on a fine mesh in VASP, 2 runs (40 atoms): 421 to 427 s each on 32 vCPUs (AMD EPYC).", "LDA levels on a fine mesh in VASP (40 atoms): 282 s on 32 vCPUs (AMD EPYC).", "HSE06 single point in VASP, 3 runs (20 to 40 atoms): 371 to 970 s each on 32 vCPUs (AMD EPYC).", "dielectric-dependent hybrid single point in VASP (40 atoms): 603 s on 32 vCPUs (AMD EPYC).", "PBEsol relaxation in VASP, 6 runs (20 atoms): 125 to 316 s each on 16 vCPUs (AMD EPYC, Intel Xeon).", "PBEsol forces on displaced atoms in VASP, 4 runs (20 atoms): 767 to 1,289 s each on 16 vCPUs (AMD EPYC).", "r²SCAN+rVV10 relaxation in VASP, 3 runs (20 atoms): 293 to 1,237 s each on 16 vCPUs (AMD EPYC).", "PBEsol permittivity and Born charges by perturbation theory in VASP, 2 runs (20 atoms): 1,120 to 1,308 s each on 16 vCPUs (AMD EPYC, Intel Xeon).", "r²SCAN+rVV10 forces on displaced atoms in VASP, 5 runs (20 atoms): 593 to 859 s each on 16 vCPUs (AMD EPYC).", "LDA relaxation in VASP, 2 runs (20 atoms): 174 to 856 s each on 16 vCPUs (AMD EPYC, Intel Xeon).", "LDA forces on displaced atoms in VASP, 3 runs (20 atoms): 135 to 547 s each on 16 vCPUs (AMD EPYC).", "PBEsol levels on a fine mesh in VASP, 2 runs (20 atoms): 176 to 291 s each on 16 vCPUs (AMD EPYC)."]}